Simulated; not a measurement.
{"series": "Adsorption of O3 on anatase TiO₂(001)", "what_changes": "how the surface is ended", "about": "These values are gathered from the members' own records, and the series may have further members that aren't given here. A pair of members is compared in the methods that have both. The methods disagree on it if two put it in opposite orders, each by more than any stated margin, and it's otherwise too close to tell if one is within that margin. Signs are counted likewise. A percentage is null where the mean size is within the margin. Agreement between methods doesn't show that they're right.", "quantities": [{"quantity": "adsorption energy, in eV", "methods_and_checks": ["Plane-wave PAW DFT, with one adsorbate in a periodic slab's cell. A learned potential proposed the poses, r²SCAN+rVV10 relaxed the best, and the other functionals took its lowest structure, which they relaxed again on metals and left as it was elsewhere, so another form may be lower in them. Each value is for the lowest structure found in which the adsorbate stays whole, counted from the clean slab and the free adsorbate, and is negative for binding. A member that reacted in every start, or in effect in its lowest structure, is missing. Reactions weren't searched for and no barrier was calculated, so a member with no remark on a lower product may be only metastable too. Members can also differ in their cell, as each one's coverage shows, and unlike surfaces in their slab's thickness and in how fully they're ended."], "members": [{"member": "bare anatase TiO₂(001)", "note": "0.8 per nm²; O bonded to the surface's Ti at 1.86 Å, with 1 Ti–O bond of the slab opened; counted from a metastable form of the clean slab; the search also met a lower product of a reaction, at -2.15 eV in r²SCAN+rVV10", "r²SCAN+rVV10": -1.43, "rev-vdW-DF2": -1.08, "RPBE-D3": -0.67, "HSE06-D3": -1.42, "ωB97M-V": -1.43}, {"member": "fluorinated anatase TiO₂(001), with 4.7 terminal F per nm²", "note": "0.8 per nm²; O bonded to the surface's Ti at 2.54 Å; its class is unchecked against measurements", "r²SCAN+rVV10": -0.48, "rev-vdW-DF2": -0.33, "RPBE-D3": -0.11, "HSE06-D3": -0.28, "ωB97M-V": -0.38}, {"member": "hydroxylated anatase TiO₂(001), with 4.7 terminal OH per nm²", "note": "0.8 per nm²; O bonded to the surface's Ti at 2.50 Å; its class is unchecked against measurements", "r²SCAN+rVV10": -0.41, "rev-vdW-DF2": -0.26, "RPBE-D3": -0.06, "HSE06-D3": -0.2, "ωB97M-V": -0.29}], "agreement": {"margin": 0.05, "all methods": {"on_each_member's_sign": {"agree": 3, "disagree": 0}, "on_each_pair's_order": {"agree": 2, "disagree": 0, "too_close_to_tell": 1}}, "rev-vdW-DF2 against r²SCAN+rVV10": {"on_each_member's_sign": {"agree": 3, "disagree": 0}, "on_each_pair's_order": {"agree": 3, "disagree": 0}, "mean_difference": 0.217, "mean_absolute_difference_as_percent_of_the_mean_size": 28.0, "mean_absolute_difference_in_changes_between_members_as_percent_of_their_mean_size": 19.6}, "RPBE-D3 against r²SCAN+rVV10": {"on_each_member's_sign": {"agree": 3, "disagree": 0}, "on_each_pair's_order": {"agree": 2, "disagree": 0, "too_close_to_tell": 1}, "mean_difference": 0.493, "mean_absolute_difference_as_percent_of_the_mean_size": 63.8, "mean_absolute_difference_in_changes_between_members_as_percent_of_their_mean_size": 40.2}, "HSE06-D3 against r²SCAN+rVV10": {"on_each_member's_sign": {"agree": 3, "disagree": 0}, "on_each_pair's_order": {"agree": 3, "disagree": 0}, "mean_difference": 0.14, "mean_absolute_difference_as_percent_of_the_mean_size": 18.1, "mean_absolute_difference_in_changes_between_members_as_percent_of_their_mean_size": 19.6}, "ωB97M-V against r²SCAN+rVV10": {"on_each_member's_sign": {"agree": 3, "disagree": 0}, "on_each_pair's_order": {"agree": 3, "disagree": 0}, "mean_difference": 0.0733, "mean_absolute_difference_as_percent_of_the_mean_size": 9.5, "mean_absolute_difference_in_changes_between_members_as_percent_of_their_mean_size": 11.8}}}]}